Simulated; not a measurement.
{"property": "nucleation of a metal on a surface: a small cluster, flat against heaped", "metal": "Ir", "atoms": 3, "substrate": "monolayer 1T-PtSe₂", "series": ["Ir clusters on monolayer 1T-PtSe₂, by the number of atoms", "Clusters of 3 atoms on monolayer 1T-PtSe₂, by the metal", "Clusters of 3 Ir atoms, by the substrate"], "slab": "It's one free-standing layer. Its cell has 48 atoms.", "method": "Plane-wave PAW DFT, with a dipole correction, a 2×2 k-mesh and 0.03 eV of Gaussian smearing, from which the energies are extrapolated to none. r²SCAN+rVV10 (cutoff 570 eV) chose the structures. PBEsol (420 eV) and rev-vdW-DF2 (420 eV) relaxed those again wherever they give a value, with no wider search. Each of these has its own lattice constant. In the DFT code each final energy had a search for lower electronic states with collinear spins, which doesn't try every magnetic order. There is no spin–orbit, zero-point or thermal term, and no vibrations were calculated. The free atom is in each method's lowest state, which needn't be the real atom's.", "search": "The learned potentials PET-MAD-S v1.6.0 and PET-OMat-S v1.0.0 (with D3) and a third one relaxed 390 random, grown and altered starts, and any that split or came within 4.3 Å of its periodic image was dropped. r²SCAN+rVV10 at 450 eV on a 1×1 k-mesh shifted off Γ began to relax 20 of their low structures, and went on with 4, of which 3 had the full settings. A potential also chose some of the relaxations' steps, but every structure here ends on DFT's own forces (at most 0.06 eV/Å, or 0.08 in the other relaxed methods).", "definitions": "A cluster is heaped if an atom sits on top of others, or stands over 1.2 Å above one and clearly further from the slab, so an upright one counts. Any other is called flat, and can be tilted, puckered or even three-dimensional. Either may be a saddle. One under which a bond of the slab has parted counts apart, as reacted. Reactions, alloying and defects weren't searched for. But for their difference, the energies are of the lower of flat and heaped, and a positive binding is a gain.", "known_errors": "This method missed our own marks against measurements. In r²SCAN+rVV10, dimers' binding on metals had a median error of 47% (0.09 eV; always guessing the measured median gives 34%), too strong in 6 of 14, with the right sign in 10 of 11 changes over 0.1 eV. Lone atoms' binding, nearly all on metals, had a median error of 26% (0.53 eV; always guessing the measured median gives 15%), too strong in 21 of 26, with the right sign in 48 of 62 changes over 0.1 eV. Whether the flat cluster of six is the lower gave the observed wetting in 50 of 59 pairs, and wrongly said 'wets' in 9 and 'does not wet' in 0, while guessing that metals alone are wetted gets 50. No nitride, silica or passivated face was among these. A search of twice the effort from another seed, on 25 random pairs of this sort, ended over 0.1 eV lower for 8 of 129 structures and as much higher for 1 (by at most 1.2 eV, or 11% of that one's binding against free atoms). It found 6 forms that the first hadn't, and missed 3. With a denser mesh (and a metal one layer thicker) or a wider sheet, the binding per atom of 12 clusters of four against free atoms moved by at most 0.09 eV (2%). Heaped less flat moved by at most 0.11 eV (10% of its mean size), but for one case whose new search missed the lowest heap, by 2.0 eV.", "doubts": ["Some of these results are doubtful; see the notes after them."], "note": "Its flat form's atoms differ in height by 1.0 Å, so that form isn't a level layer.", "energies_eV": {"heaped less flat, for the whole cluster (positive if flat is lower)": {"r²SCAN+rVV10": -0.13, "PBEsol": -0.12, "rev-vdW-DF2": -0.09}, "binding per atom, against lone adatoms": {"r²SCAN+rVV10": 1.31, "PBEsol": 1.3, "rev-vdW-DF2": 1.2}, "binding of the last atom, against a lone adatom": {"r²SCAN+rVV10": 2.41, "PBEsol": 2.46}, "energy per atom over the bulk metal": {"r²SCAN+rVV10": 3.39, "PBEsol": 3.31, "rev-vdW-DF2": 3.19}, "binding per atom, against free atoms": {"r²SCAN+rVV10": 4.19, "PBEsol": 5.07, "rev-vdW-DF2": 4.52}}, "agreement_on_the_sign": {"heaped less flat, for the whole cluster (positive if flat is lower)": "all 3 methods agree", "binding per atom, against lone adatoms": "all 3 methods agree"}, "reacted_over_the_lowest_intact_in_r²SCAN+rVV10_eV": -3.83, "structures_in_r²SCAN+rVV10": {"surface_cell_ang": [[14.74, 0.0], [7.37, 12.76]], "flat": {"shape": "planar", "raised_atoms": 0, "distances_between_neighbours_ang": [2.42, 2.46], "each_atom's_nearest_in_the_slab_ang": ["Se 2.30, Se 2.44, Se 2.58, Pt 2.63", "Se 2.39", "Se 2.32, Se 2.38"], "heights_over_the_clean_slab's_highest_atom_but_H_ang": [0.96, 1.94, 1.82], "largest_move_of_a_slab_atom_but_H_ang": 0.53, "bader_charge_e": 0.0, "atoms'_Hirshfeld_moments_muB": [0.0, 0.3, 0.4], "moment_of_the_cell_muB": 1.0, "highest_filled_and_lowest_empty_level_on_the_mesh_from_the_vacuum_eV": [-4.95, -4.78], "binding_within_the_cluster_lifted_off_and_frozen_eV": 7.04, "binding_of_that_frozen_cluster_to_the_slab_eV": 5.4, "distance_to_its_periodic_image_ang": 11.4, "atoms_from_its_middle_ang": ["Ir -1.83 0.00 -0.61", "Ir 0.21 -0.98 0.37", "Ir 1.62 0.98 0.24"], "nearest_slab_atoms_ang": ["Se -0.09 1.36 -1.28", "Se 3.19 1.14 -1.54", "Se 1.27 -2.03 -1.50", "Se -2.41 -2.11 -1.69", "Se -4.02 1.02 -1.50", "Pt -2.47 -0.10 -3.16", "Pt 1.37 0.06 -2.92"]}, "heaped": {"shape": "planar", "raised_atoms": 1, "distances_between_neighbours_ang": [2.36, 2.36], "each_atom's_nearest_in_the_slab_ang": ["Se 2.39, Se 2.42, Se 2.49", "Se 2.39, Se 2.42, Se 2.49", "Se 3.20"], "heights_over_the_clean_slab's_highest_atom_but_H_ang": [1.22, 1.23, 2.84], "largest_move_of_a_slab_atom_but_H_ang": 0.25, "bader_charge_e": 0.03, "atoms'_Hirshfeld_moments_muB": [0.4, 0.4, 1.5], "moment_of_the_cell_muB": 3.0, "highest_filled_and_lowest_empty_level_on_the_mesh_from_the_vacuum_eV": [-5.03, -4.83], "binding_within_the_cluster_lifted_off_and_frozen_eV": 7.39, "binding_of_that_frozen_cluster_to_the_slab_eV": 5.18, "distance_to_its_periodic_image_ang": 11.3, "atoms_from_its_middle_ang": ["Ir -0.91 1.44 -0.54", "Ir 0.79 -1.51 -0.54", "Ir 0.12 0.07 1.08"], "nearest_slab_atoms_ang": ["Se -0.94 -0.54 -1.88", "Se 0.77 2.65 -1.77", "Se 2.68 -0.65 -1.77", "Se 0.88 -3.70 -1.72", "Se -2.77 2.61 -1.72", "Pt -0.97 1.60 -3.34", "Pt 0.90 -1.63 -3.33"]}, "reacted": {"shape": "planar", "distances_between_neighbours_ang": [2.6, 2.61, 2.64], "each_atom's_nearest_in_the_slab_ang": ["Se 2.33, Se 2.41, Pt 2.56", "Se 2.42, Pt 2.53, Pt 2.67, Pt 2.67", "Se 2.33, Se 2.44, Pt 2.55, Se 2.56"], "heights_over_the_clean_slab's_highest_atom_but_H_ang": [0.94, -0.03, 0.86], "slab_bonds_parted": {"Pt–Se": 5}, "largest_move_of_a_slab_atom_but_H_ang": 2.33, "bader_charge_e": 0.33, "atoms'_Hirshfeld_moments_muB": [0.1, 0.3, 0.3], "moment_of_the_cell_muB": 1.0, "highest_filled_and_lowest_empty_level_on_the_mesh_from_the_vacuum_eV": [-5.24, -4.99], "distance_to_its_periodic_image_ang": 12.1, "atoms_from_its_middle_ang": ["Ir 1.27 -0.75 0.35", "Ir 0.10 1.36 -0.62", "Ir -1.37 -0.61 0.27"], "nearest_slab_atoms_ang": ["Se 1.98 -2.91 -0.12", "Se -1.74 -2.87 -0.22", "Se 0.00 0.78 1.73", "Pt 0.28 2.98 -2.55", "Pt -1.63 0.05 -2.18", "Pt 1.93 -0.01 -2.00", "Se -3.47 0.67 -0.42", "Se -1.44 3.73 -0.87", "Se 1.97 3.86 -0.93", "Se 3.83 0.87 -0.66"]}}, "lone_adatom": {"binding_against_the_free_atom_eV": {"r²SCAN+rVV10": 2.88, "PBEsol": 3.76, "rev-vdW-DF2": 3.31}, "in_r²SCAN+rVV10": {"each_atom's_nearest_in_the_slab_ang": ["Se 2.41, Se 2.41, Se 2.41"], "heights_over_the_clean_slab's_highest_atom_but_H_ang": [1.48], "largest_move_of_a_slab_atom_but_H_ang": 0.18, "bader_charge_e": 0.03, "atoms'_Hirshfeld_moments_muB": [0.7], "moment_of_the_cell_muB": 1.5, "work_function_eV": 4.97}}, "free_atom's_unpaired_electrons": {"r²SCAN+rVV10": 3.0, "PBEsol": 3.0, "rev-vdW-DF2": 3.0, "HSE06+D3(BJ)": 3.0}, "bulk_metal_cohesive_energy_eV": {"r²SCAN+rVV10": 7.58, "PBEsol": 8.38, "rev-vdW-DF2": 7.71}, "clean_slab_in_r²SCAN+rVV10": {"band_edges_from_the_vacuum_on_a_3x3_mesh_through_Gamma_eV": [-5.95, -4.36]}, "other_runs": "Those of the lone adatom, the clean slab and the other references are in this pair's record of two atoms, and each smaller cluster's in its own.", "notes_on_the_results": {"doubts": ["With 1, 2 and 3 Ir a reacted structure lies lower in r²SCAN+rVV10, so the intact ones that the energies use are only metastable."]}, "run_times": ["relaxations with a learned potential, and not DFT, 4 runs (51 atoms): 1 to 9 s each on one shared H100.", "search for a cluster's structures on the learned potential PET-MAD-S v1.6.0 (51 atoms): 244 s on 8 vCPUs (AMD EPYC).", "search for a cluster's structures on the learned potential PET-OMat-S v1.0.0 (51 atoms): 232 s on 8 vCPUs (Intel Xeon).", "r²SCAN+rVV10 points of a first look at a cluster, in the DFT code, 9 runs (51 atoms): 207 to 582 s each on 8 vCPUs (AMD EPYC, AMD EPYC 9755, Intel Xeon).", "r²SCAN+rVV10 points of a first look at a cluster (first steps chosen on PET-MAD-S v1.6.0, corrected to them), in the DFT code, 5 runs (51 atoms): 199 to 514 s each on 8 vCPUs (AMD EPYC, Intel Xeon).", "r²SCAN+rVV10 points of a first look at a cluster (first steps chosen on PET-OMat-S v1.0.0, corrected to them), in the DFT code, 6 runs (51 atoms): 210 to 366 s each on 8 vCPUs (AMD EPYC, AMD EPYC 9755).", "r²SCAN+rVV10 points that relax a cluster, in the DFT code (51 atoms): 257 s on 8 vCPUs (AMD EPYC 9755).", "r²SCAN+rVV10 points that relax a cluster (first steps chosen on PET-OMat-S v1.0.0, corrected to them), in the DFT code, 3 runs (51 atoms): 117 to 222 s each on 8 vCPUs (AMD EPYC, AMD EPYC 9755).", "r²SCAN+rVV10 points that relax a cluster, with the search for lower states, in the DFT code (51 atoms): 1,369 s on 16 vCPUs (Intel Xeon).", "r²SCAN+rVV10 points that relax a cluster, with the search for lower states (first steps chosen on PET-OMat-S v1.0.0, corrected to them), in the DFT code, 2 runs (51 atoms): 1,160 to 2,501 s each on 16 vCPUs (Intel Xeon).", "PBEsol points that relax a cluster, with the search for lower states, in the DFT code (51 atoms): 594 s on 16 vCPUs (Intel Xeon).", "rev-vdW-DF2 points that relax a cluster, with the search for lower states, in the DFT code (51 atoms): 357 s on 16 vCPUs (AMD EPYC).", "r²SCAN+rVV10 single points of a cluster lifted off its slab, with the search for lower states, in the DFT code, 2 runs (3 atoms): 521 to 618 s each on 8 vCPUs (AMD EPYC 9755).", "PBEsol points that relax a cluster, with the search for lower states (first steps chosen on PET-OMat-S v1.0.0, corrected to them), in the DFT code (51 atoms): 224 s on 16 vCPUs (Intel Xeon 6975P-C).", "rev-vdW-DF2 points that relax a cluster, with the search for lower states (first steps chosen on PET-OMat-S v1.0.0, corrected to them), in the DFT code (51 atoms): 404 s on 16 vCPUs (AMD EPYC 9755)."]}